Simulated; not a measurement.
{"film": "amorphous In–Ga oxide (In:Ga = 3:1)", "defect": "an added H₂ molecule", "series": "H₂ molecules in amorphous In–Ga oxide (In:Ga = 3:1), from site to site", "method": "Plane-wave PAW DFT in our DFT code, at the one k-point (¼, ¼, ¼) and at the film's own fixed lattice. r²SCAN found the structures, with the middle of a smooth cutoff at 330 eV in the searches and then at 540 eV. HSE06, DD-PBE0 and HISS are single points at those structures, at 510 eV. DD-PBE0 has 1/ε∞ = 0.255 of exact exchange, by the film's calculated ε∞, and HISS is a double range-separated hybrid. An even number of electrons was relaxed without spin, and then tested for a lower magnetic state in r²SCAN, but in the hybrids only at saddles with a narrow gap. \"HSE06, relaxed\" is no single point, but has each structure converged again in HSE06. At each charge DFT relaxed starting structures about the site, and for a full shell that stayed there a learned potential proposed more. The lowest form at the site was taken, which needn't be the lowest in the cell. Where hops were searched, it then settled, step by step, into any lower minimum that it reaches with its electrons kept, either over less than 0.2 eV or, if that minimum is no hop away, by a way no higher than its lowest hop. Values are for the settled form unless they say otherwise. Only intact H₂ was searched, and a split pair may lie lower. Its turning is treated as a harmonic vibration, which is crude in a wide void. A hop moves an O or H by over 1.5 Å to another site, or changes what an H is bonded to. It keeps any trapped electrons at every minimum and saddle on its way, and in r²SCAN has a barrier back of at least 0.15 eV. Its barrier is r²SCAN's highest saddle over the start, with no zero-point energy or correction for images. Where it has several, those within 0.1 eV of that one were tested too, and some lower ones, as where its prefactor is large. Its rate adds the waiting time over any of them that lengthens the wait by a quarter or more in some method. An untested one may still be the slowest. A rate is along that one way, and counts no time in any minimum but the start. A hop's end may fall further. A single hop may be undone, so these aren't the activation energies of diffusion. Climbing-image nudged elastic bands (NEBs) ran towards the likeliest neighbouring minima. A saddle was sought at each hump, and any that converged was relaxed down both sides, until saddles, or NEBs with no hump, joined the two ends, or a few rounds had run. The lowest hops found are given, with each sort of end in turn. Rates are from harmonic transition-state theory with quantum modes and no thermal expansion, times Skodje and Truhlar's tunnelling factor for a parabolic barrier. A prefactor is one saddle's rate divided by exp(−barrier/kT), so it includes the zero-point energy, which the barrier leaves out. Every method's rate has r²SCAN's prefactor, in which any other mode within 15 cm⁻¹ of zero counts as 15. The modes are the whole cell's, at the lower cutoff. Structures and charges are r²SCAN's. In, Ga and Zn count as bonded to O within 2.65, 2.35 and 2.5 Å, and to H within 2.45, 2.2 and 2.25. A bond to O is broken or made if it passes that by 0.15 Å on both sides. Coordinates are in Å from the O, the vacant site, the H or the middle of two H.", "film's_making": "The film is modelled by 8 cubic, periodic and stoichiometric cells of 180 atoms, with no surface and no hydrogen of their own. A learned potential cooled each from a melt, at 10 K/ps from 1,900 to 700 K, at no pressure. r²SCAN relaxed the cells to zero pressure, though a cube keeps a shear stress of about 1 GPa, and aged them: it put a vacancy (neutral, and +2) or a proton at each O, or a hydride beside each metal atom, relaxed, undid that and relaxed again, and kept any form that was over 0.04 eV lower with no O–O or metal–metal bond. A wider search can still find lower ones. A sputtered or ALD film isn't made so, and its structure may differ.", "known_errors": "At 34 sites r²SCAN's search was repeated with twice the effort and another seed. Of their 50 lowest barriers, 37 stayed within 0.05 eV. The rest moved by a median of 24%, and three several-fold, mostly as the defect began in another form. At the full cutoff and with opposite finite differences, 12 hops' r²SCAN prefactors moved by 0.08 of a decade (root mean square; 20%), but the harmonic approximation itself wasn't tested. Converged again in cells eight times as large, in r²SCAN at the lower cutoff, 61 barriers moved by 0.10 eV (root mean square; 12% of their mean), and most where the defect rearranges the film widely. Nine more had saddles whose filled level lay over r²SCAN's conduction edge or within 0.3 eV of it, and at least four of those ionised. Even with their electrons kept at the defect, the nine fell by 25% on average (17% in HSE06 at those structures), and two by over 75%. At the same structures, 31 r²SCAN barriers differed in VASP by 0.05 eV (root mean square; 6%). Against the RPA at the same structures, 36 barriers of defects with H were on average 12% lower in r²SCAN, and 7 to 8% in HSE06 and DD-PBE0, while HISS's scattered by 12%. For 24 of bare vacancies, the root mean square difference was 5% in HSE06 and DD-PBE0, 10% in r²SCAN and 14% in HISS.", "lab_check": "We found no measured barrier or rate that is known to be this defect's, so these values are unchecked. Models of films' anneals and transistors' drift that were built on like calculations have missed their tests against measurements.", "cell": {"atoms": "In54 Ga18 O108", "side_Å": 13.26, "film's_density_g/cm³": 6.51}, "site": "cell 4, site 83, an O that was chosen beside its cell's widest void", "charges": [{"charge": "0", "start": {"hydrogen_is": "H₂", "hydrogen": [{"nearest_O_Å": 2.375, "other_H_Å": 0.748, "Bader_charge_e": 0.07}, {"nearest_O_Å": 2.338, "other_H_Å": 0.748, "Bader_charge_e": -0.09}]}, "search": "33 relaxations at neighbouring places, 33 NEBs and 52 saddles", "hops": [{"hop": "H₂ moves to another place", "saddles_on_the_way": 1, "H_moves_Å": [2.66, 2.64], "film's_change": {"furthest_move": "O by 0.18 Å"}, "saddle": {"its_unstable_mode_moves_most": "H", "hydrogen": [{"nearest_O_Å": 2.059, "other_H_Å": 0.75, "Bader_charge_e": -0.02}, {"nearest_O_Å": 2.115, "other_H_Å": 0.75, "Bader_charge_e": 0.0}], "atoms_within_3.5_Å_of_the_moving_H_xyz": "H 0.00 0.00 0.00; H 0.73 -0.02 -0.17; O -1.34 0.90 1.28; O -1.83 0.10 -1.44; Ga -1.89 1.62 -0.31; In -0.13 -0.34 -2.52; O 2.39 -0.69 0.94; In 1.02 -1.84 1.97; O 1.85 -0.40 -2.17; O 1.33 2.39 1.83; In -2.39 -0.55 2.35; O -0.87 -1.91 2.70; O -1.18 2.99 -1.35; In 3.05 -1.49 -0.84", "imaginary_wavenumber_cm⁻¹": 255}, "end": {"hydrogen_is": "H₂", "hydrogen": [{"nearest_O_Å": 2.303, "its_metals": "In at 2.44 Å (5 O)", "other_H_Å": 0.748, "Bader_charge_e": -0.06}, {"nearest_O_Å": 2.148, "other_H_Å": 0.748, "Bader_charge_e": 0.04}]}, "end_over_the_start_eV": {"r²SCAN": 0.1, "HSE06": 0.1, "DD-PBE0": 0.1, "HISS": 0.08, "HSE06, relaxed": 0.11}, "barrier_eV": {"r²SCAN": 0.26, "HSE06": 0.24, "DD-PBE0": 0.24, "HISS": 0.22, "HSE06, relaxed": 0.24}, "barrier's_range_across_methods": {"eV": 0.04, "percent_of_their_mean": 19}, "zero-point_change_eV": 0.0, "rates": {"100 °C": {"prefactor_THz": 2.9, "log10_of_the_rate_per_second": {"r²SCAN": 8.9, "HSE06": 9.3, "DD-PBE0": 9.3, "HISS": 9.5, "HSE06, relaxed": 9.3}, "range_in_decades": 0.6, "H's_rate_over_D's": 1.4}, "250 °C": {"prefactor_THz": 3.0, "log10_of_the_rate_per_second": {"r²SCAN": 9.9, "HSE06": 10.2, "DD-PBE0": 10.2, "HISS": 10.4, "HSE06, relaxed": 10.2}, "range_in_decades": 0.4, "H's_rate_over_D's": 1.4}, "400 °C": {"prefactor_THz": 3.0, "log10_of_the_rate_per_second": {"r²SCAN": 10.5, "HSE06": 10.7, "DD-PBE0": 10.7, "HISS": 10.8, "HSE06, relaxed": 10.7}, "range_in_decades": 0.3, "H's_rate_over_D's": 1.4}}}, {"hop": "from H₂ to one H on metal and a hydroxyl", "saddles_on_the_way": 2, "H_moves_Å": [1.18, 0.86], "film's_change": {"furthest_move": "O by 0.78 Å", "move_over_0.5_Å": "1 O", "bonds_broken": "1 In–O", "bonds_made": "1 Ga–O"}, "saddle": {"its_unstable_mode_moves_most": "H", "hydrogen": [{"nearest_O_Å": 1.299, "next_O_Å": 2.6, "between_those_O_Å": 3.09, "nearest_O's_metals": "In at 2.11 Å (5 O), In at 2.14 Å (5 O), In at 2.41 Å (6 O)", "other_H_Å": 0.946, "Bader_charge_e": 0.39}, {"nearest_O_Å": 2.244, "its_metals": "In at 2.07 Å (4 O)", "other_H_Å": 0.946, "Bader_charge_e": -0.39}], "atoms_within_3.5_Å_of_the_moving_H_xyz": "H 0.00 0.00 0.00; H -0.62 0.46 -0.55; O 0.89 -0.66 0.68; O 0.87 -0.43 -2.41; In -1.14 -0.59 -2.26; In 1.98 -1.53 -0.94; O -2.33 0.72 1.30; In -0.09 -2.00 1.98; O 2.05 1.75 -1.06; O 0.26 2.30 1.81; In 1.67 0.84 2.40; Ga -2.86 1.40 -0.32; O -2.94 -0.14 -1.39; Ga 1.44 1.34 -2.70", "imaginary_wavenumber_cm⁻¹": 767}, "end": {"hydrogen_is": "one H on metal and a hydroxyl", "hydrogen": [{"nearest_O_Å": 0.983, "next_O_Å": 2.77, "between_those_O_Å": 3.09, "nearest_O's_metals": "In at 2.16 Å (5 O), In at 2.20 Å (5 O), In at 2.56 Å (6 O)", "other_H_Å": 1.786, "Bader_charge_e": 0.6}, {"nearest_O_Å": 2.475, "its_metals": "In at 1.87 Å (4 O), Ga at 2.12 Å (4 O)", "other_H_Å": 1.786, "Bader_charge_e": -0.47}]}, "end_over_the_start_eV": {"r²SCAN": 0.18, "HSE06": 0.06, "DD-PBE0": 0.06, "HISS": 0.07, "HSE06, relaxed": 0.03}, "barrier_eV": {"r²SCAN": 0.48, "HSE06": 0.49, "DD-PBE0": 0.5, "HISS": 0.6, "HSE06, relaxed": 0.49}, "barrier's_range_across_methods": {"eV": 0.13, "percent_of_their_mean": 25}, "zero-point_change_eV": -0.06, "rates": {"100 °C": {"prefactor_THz": 27.0, "log10_of_the_rate_per_second": {"r²SCAN": 7.0, "HSE06": 6.8, "DD-PBE0": 6.7, "HISS": 5.3, "HSE06, relaxed": 6.8}, "range_in_decades": 1.7, "H's_rate_over_D's": 2.9}, "250 °C": {"prefactor_THz": 12.0, "log10_of_the_rate_per_second": {"r²SCAN": 8.5, "HSE06": 8.4, "DD-PBE0": 8.2, "HISS": 7.3, "HSE06, relaxed": 8.3}, "range_in_decades": 1.2, "H's_rate_over_D's": 2.4}, "400 °C": {"prefactor_THz": 7.1, "log10_of_the_rate_per_second": {"r²SCAN": 9.3, "HSE06": 9.2, "DD-PBE0": 9.1, "HISS": 8.3, "HSE06, relaxed": 9.2}, "range_in_decades": 0.9, "H's_rate_over_D's": 2.1}}}, {"hop": "from H₂ to one H on metal and a hydroxyl", "saddles_on_the_way": 2, "H_moves_Å": [1.25, 0.79], "film's_change": {"furthest_move": "O by 0.81 Å", "move_over_0.5_Å": "1 O", "bonds_broken": "2 In–O", "bonds_made": "1 Ga–O"}, "saddle": {"its_unstable_mode_moves_most": "H", "hydrogen": [{"nearest_O_Å": 1.264, "next_O_Å": 2.43, "between_those_O_Å": 2.94, "nearest_O's_metals": "In at 2.19 Å (6 O), In at 2.24 Å (6 O), In at 2.41 Å (7 O)", "other_H_Å": 0.992, "Bader_charge_e": 0.4}, {"nearest_O_Å": 2.252, "its_metals": "Ga at 2.00 Å (5 O)", "other_H_Å": 0.992, "Bader_charge_e": -0.42}], "atoms_within_3.5_Å_of_the_moving_H_xyz": "H 0.00 0.00 0.00; H -0.38 -0.33 -0.86; O 0.51 0.54 1.02; O -2.13 -0.76 0.89; Ga -2.37 -0.09 -0.81; In 1.91 1.71 -0.27; O 1.45 -2.32 0.31; In -1.63 0.94 2.07; In 2.06 -0.79 1.80; O 2.49 0.28 -1.62; O -1.87 1.30 -1.99; O 0.43 2.93 -1.03; O -2.72 1.77 0.41", "imaginary_wavenumber_cm⁻¹": 964}, "end": {"hydrogen_is": "one H on metal and a hydroxyl", "hydrogen": [{"nearest_O_Å": 0.975, "next_O_Å": 2.15, "between_those_O_Å": 2.8, "nearest_O's_metals": "In at 2.22 Å (6 O), In at 2.27 Å (6 O), In at 2.59 Å (7 O)", "other_H_Å": 2.16, "Bader_charge_e": 0.6}, {"nearest_O_Å": 2.434, "its_metals": "In at 1.86 Å (4 O), Ga at 2.12 Å (4 O)", "other_H_Å": 2.16, "Bader_charge_e": -0.46}]}, "end_over_the_start_eV": {"r²SCAN": 0.1, "HSE06": -0.06, "DD-PBE0": -0.05, "HISS": -0.08, "HSE06, relaxed": -0.07}, "barrier_eV": {"r²SCAN": 0.69, "HSE06": 0.67, "DD-PBE0": 0.68, "HISS": 0.75, "HSE06, relaxed": 0.69}, "barrier's_range_across_methods": {"eV": 0.09, "percent_of_their_mean": 12}, "zero-point_change_eV": -0.07, "rates": {"100 °C": {"prefactor_THz": 76.0, "log10_of_the_rate_per_second": {"r²SCAN": 4.6, "HSE06": 4.9, "DD-PBE0": 4.7, "HISS": 3.7, "HSE06, relaxed": 4.6}, "range_in_decades": 1.2, "H's_rate_over_D's": 3.9}, "250 °C": {"prefactor_THz": 26.0, "log10_of_the_rate_per_second": {"r²SCAN": 6.8, "HSE06": 7.0, "DD-PBE0": 6.9, "HISS": 6.1, "HSE06, relaxed": 6.8}, "range_in_decades": 0.8, "H's_rate_over_D's": 2.8}, "400 °C": {"prefactor_THz": 14.0, "log10_of_the_rate_per_second": {"r²SCAN": 8.0, "HSE06": 8.1, "DD-PBE0": 8.1, "HISS": 7.5, "HSE06, relaxed": 8.0}, "range_in_decades": 0.6, "H's_rate_over_D's": 2.4}}}]}], "note_on_the_runs": "A run of rough relaxations has up to four, with the time of all and the steps of the longest.", "run_times": ["rough r²SCAN relaxations of a search, in our DFT code, 9 runs (182 atoms): 127 to 719 s each on 8 vCPUs (AMD EPYC).", "rough r²SCAN bands, with their saddles and descents, in our DFT code, 33 runs (182 atoms): 391 to 2,591 s each on 8 vCPUs (AMD EPYC, Intel Xeon).", "r²SCAN saddle search and single point, in our DFT code, 3 runs (182 atoms): 263 to 355 s each on 8 vCPUs (AMD EPYC).", "single points in HSE06, DD-PBE0, HISS, with the search for lower states, in our DFT code, 6 runs (182 atoms): 39 to 58 s each on one H200.", "HSE06 saddle search and single point, in our DFT code, 3 runs (182 atoms): 31 to 41 s each on one H200.", "r²SCAN relaxation and single point, in our DFT code, 3 runs (182 atoms): 179 to 232 s each on 8 vCPUs (AMD EPYC).", "HSE06 relaxation and single point, in our DFT code, 3 runs (182 atoms): 23 s each on one H200.", "the whole cell's rough r²SCAN force constants, by finite differences, in our DFT code, 4 runs (182 atoms): 208 to 213 s each on one H200."]}